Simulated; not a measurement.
{"formula": "FrPdF5", "space_group": "Imma", "property": "orbital make-up of the electronic states", "method": {"name": "r²SCAN, with Löwdin's projections of the states", "program": "our DFT code", "known_error": "In our tests on 61 crystals, our DFT code and VASP agreed within 0.05 eV on a centre and 1 point on a share nine times in ten, but another choice of orbitals often changes a share by 10 to 60% of itself, and typically moves a centre by 0.1 eV, or by 0.3 for an early metal's d and 0.7 for a metal's p."}, "notes": ["Our DFT code projects the states on free atoms' orbitals, made orthogonal by Löwdin's method, and our own script averages over energy, so counts and shares are approximate.", "A shell's centre is the mean energy of the middle 80% of its filled states, over all its element's atoms, and its marks are the means around their 10% and 90% points. Its count includes its share of the bonds, so a formally empty shell has one too.", "What a shell has below the lowest energy that is counted, as in the 2s bands of N, O and F, is left out, so its count can be short.", "Energies are from the valence-band top, and states are counted down to −12 eV. A shell may have gaps between its marks, so its centre is a mean and needn't be a level. Weight in a distant band can pull a mark far out, and the centre too.", "The shares of the highest filled and the lowest empty state are means over any states that are degenerate with them. Those within 0.3 eV can differ, since a flatter band nearby can outweigh that state.", "The rest of the states lies in shells that aren't named, such as most elements' outer s, or in no orbital, as between the atoms. Most metals' empty p shells aren't projected on, so their neighbours' counts and shares take in part of that weight.", "The values leave out spin–orbit coupling.", "The remaining notes are on the crystal's structure and ground state.", "Nearly all the compounds of Fr from which the hull is built are copies of like elements' compounds, so a missing competing phase is likelier than usual."], "caution": "The crystal's structure or ground state is in some doubt; see the notes after the results.", "values": {"filled_shells": {"Pd 4d": {"electrons_per_atom": 7.5, "centre_eV": -3.58, "lower_mark_eV": -6.1, "upper_mark_eV": -0.3}, "F 2p": {"electrons_per_atom": 5.6, "centre_eV": -2.6, "lower_mark_eV": -5.5, "upper_mark_eV": -0.6}}, "shares_within_0.3_eV_of_the_valence_band_top_percent": {"F 2p": 59, "Pd 4d": 38, "the rest": 2}, "shares_within_0.3_eV_of_the_conduction_band_bottom_percent": {"Pd 4d": 55, "F 2p": 35, "the rest": 9}, "shares_of_the_highest_filled_state_percent": {"F 2p": 61, "Pd 4d": 38, "the rest": 1}, "shares_of_the_lowest_empty_state_percent": {"Pd 4d": 57, "F 2p": 34, "the rest": 9}}, "structure": {"cell": {"a": 7.56, "b": 8.652, "c": 8.501}, "sites": [["Fr", "4e", 0, 0.25, 0.7206], ["Pd", "4c", 0.25, 0.25, 0.25], ["F", "4e", 0, 0.25, 0.3191], ["F", "8g", 0.25, 0.0298, 0.25], ["F", "8i", 0.1982, 0.25, 0.0308]], "relaxed_in": "r²SCAN", "starting_structure": "a guess, made by putting other elements into another crystal's structure, with its cell estimated from like compounds, by learned potentials and a fit to DFT's volumes"}, "ground_state": {"method": "r²SCAN", "program": "our DFT code", "energy_above_hull_meV_per_atom": 48, "magnetic_order": "none"}, "notes_on_the_results": {"notes": ["The remaining notes are on the crystal's structure and ground state.", "In r²SCAN, a gap as narrow as this crystal's is often half the real one, or less."]}, "run_times": {"this_property": ["Our DFT code, r²SCAN single point with density of states (14 atoms, 5×5×5 k-mesh, 10×10×10 k-mesh for the density of states): 55 s on 16 vCPUs (Intel Xeon)."]}}